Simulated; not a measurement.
{"series": "Adsorption of ethyl compounds, EtX, on Si₀.₅Ge₀.₅(100), with OH on each dimer's Si and H on its Ge, on alternate sides of the row", "what_changes": "the head group X", "about": "These values are gathered from the members' own records, and the series may have further members that aren't given here. A pair of members is compared in the methods that have both. The methods disagree on it if two put it in opposite orders, each by more than any stated margin, and it's otherwise too close to tell if one is within that margin. Signs are counted likewise. A percentage is null where the mean size is within the margin. Agreement between methods doesn't show that they're right.", "quantities": [{"quantity": "adsorption energy, in eV", "methods_and_checks": ["Plane-wave PAW DFT, with one adsorbate in a periodic slab's cell. A learned potential proposed the poses, r²SCAN+rVV10 relaxed the best, and the other functionals took its lowest structure, which they relaxed again on metals and left as it was elsewhere, so another form may be lower in them. Each value is for the lowest structure found in which the adsorbate stays whole, counted from the clean slab and the free adsorbate, and is negative for binding. A member that reacted in every start, or in effect in its lowest structure, is missing. Reactions weren't searched for and no barrier was calculated, so a member with no remark on a lower product may be only metastable too. Members can also differ in their cell, as each one's coverage shows, and unlike surfaces in their slab's thickness and in how fully they're ended."], "members": [{"member": "C2H6", "note": "0.8 per nm²; no bond to the surface; its class is unchecked against measurements", "r²SCAN+rVV10": -0.24, "rev-vdW-DF2": -0.21, "RPBE-D3": -0.22, "HSE06-D3": -0.26, "ωB97M-V": -0.25}, {"member": "EtOH", "note": "0.8 per nm²; hydrogen-bonded; its class is unchecked against measurements", "r²SCAN+rVV10": -0.75, "rev-vdW-DF2": -0.71, "RPBE-D3": -0.65, "HSE06-D3": -0.73, "ωB97M-V": -0.73}, {"member": "EtSH", "note": "0.8 per nm²; hydrogen-bonded; its class is unchecked against measurements", "r²SCAN+rVV10": -0.58, "rev-vdW-DF2": -0.55, "RPBE-D3": -0.53, "HSE06-D3": -0.64, "ωB97M-V": -0.53}], "agreement": {"margin": 0.05, "all methods": {"on_each_member's_sign": {"agree": 3, "disagree": 0}, "on_each_pair's_order": {"agree": 3, "disagree": 0}}, "rev-vdW-DF2 against r²SCAN+rVV10": {"on_each_member's_sign": {"agree": 3, "disagree": 0}, "on_each_pair's_order": {"agree": 3, "disagree": 0}, "mean_difference": 0.0333, "mean_absolute_difference_as_percent_of_the_mean_size": 6.4, "mean_absolute_difference_in_changes_between_members_as_percent_of_their_mean_size": 2.0}, "RPBE-D3 against r²SCAN+rVV10": {"on_each_member's_sign": {"agree": 3, "disagree": 0}, "on_each_pair's_order": {"agree": 3, "disagree": 0}, "mean_difference": 0.0567, "mean_absolute_difference_as_percent_of_the_mean_size": 10.8, "mean_absolute_difference_in_changes_between_members_as_percent_of_their_mean_size": 15.7}, "HSE06-D3 against r²SCAN+rVV10": {"on_each_member's_sign": {"agree": 3, "disagree": 0}, "on_each_pair's_order": {"agree": 3, "disagree": 0}, "mean_difference": -0.02, "mean_absolute_difference_as_percent_of_the_mean_size": 6.4, "mean_absolute_difference_in_changes_between_members_as_percent_of_their_mean_size": 15.7}, "ωB97M-V against r²SCAN+rVV10": {"on_each_member's_sign": {"agree": 3, "disagree": 0}, "on_each_pair's_order": {"agree": 3, "disagree": 0}, "mean_difference": 0.02, "mean_absolute_difference_as_percent_of_the_mean_size": 5.1, "mean_absolute_difference_in_changes_between_members_as_percent_of_their_mean_size": 11.8}}}]}